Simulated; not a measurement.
{"formula": "TiVAt6", "space_group": "P-31m", "property": "altermagnetism and spin splitting", "method": {"name": "r²SCAN+rVV10", "program": "dft", "known_error": "Its classing of a given order agreed with a second analysis for all 137 antiferromagnets in our tests, so it is as sure as the calculated order and structure."}, "notes": ["In the calculated order, spins are opposed in all of the V–V pairs at 6.69 Å and in none at 7.26 Å. The real crystal's pattern can be another.", "The values leave out spin–orbit coupling.", "The remaining notes are on the crystal's structure and ground state.", "Nearly all the compounds of At from which the hull is built are copies of like elements' compounds, so a missing competing phase is likelier than usual.", "Spin–orbit coupling, left out unless a result names it, is strong in At. In our r²SCAN tests it raised four astatides' formation energies by 0.2 eV per At atom, lowered KAtF₄'s by as much, and narrowed the astatides' gaps by up to 0.9 eV.", "Without a U, the gap in r²SCAN+rVV10 of a compound with moments on an open d shell can be several times too narrow.", "With spin–orbit coupling a gap in r²SCAN+rVV10 is usually too narrow, so it needn't be nearer the real one than the gap without.", "r²SCAN+rVV10 can choose the wrong magnetic order, or give one to a crystal that really has none."], "values": {"is_altermagnet": false, "largest_spin_moment_within_a_sphere_μB": 2.45}, "structure": {"cell": {"a": 7.26, "c": 6.689}, "sites": [["Ti", "1a", 0, 0, 0], ["V", "1b", 0, 0, 0.5], ["At", "6k", 0.3213, 0, 0.2473]], "relaxed_in": "r²SCAN+rVV10", "starting_structure": "a guess, made by putting other elements into another crystal's structure, with its cell estimated from like compounds, by learned potentials and a fit to DFT's volumes"}, "ground_state": {"method": "r²SCAN+rVV10", "program": "dft", "energy_above_hull_meV_per_atom": 0, "magnetic_order": "antiferromagnetic"}, "notes_on_the_results": {"notes": ["It isn't an altermagnet, since a translation takes one spin's atoms to the other's, which makes the two spins' bands the same at every k-point. None of the orders that were searched is one."]}}